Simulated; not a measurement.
{"formula": "Bi2O(SeO4)2", "space_group": "P-1", "property": "orbital make-up of the electronic states", "method": {"name": "r²SCAN, with Löwdin's projections of the states", "program": "our DFT code", "known_error": "In our tests on 61 crystals, our DFT code and VASP agreed within 0.05 eV on a centre and 1 point on a share nine times in ten, but another choice of orbitals often changes a share by 10 to 60% of itself, and typically moves a centre by 0.1 eV, or by 0.3 for an early metal's d and 0.7 for a metal's p."}, "notes": ["Our DFT code projects the states on free atoms' orbitals, made orthogonal by Löwdin's method, and our own script averages over energy, so counts and shares are approximate.", "A shell's centre is the mean energy of the middle 80% of its filled states, over all its element's atoms, and its marks are the means around their 10% and 90% points. Its count includes its share of the bonds, so a formally empty shell has one too.", "What a shell has below the lowest energy that is counted, as in the 2s bands of N, O and F, is left out, so its count can be short.", "Energies are from the valence-band top, and states are counted down to −12 eV, or −17 for Bi 6s. A shell may have gaps between its marks, so its centre is a mean and needn't be a level. Weight in a distant band can pull a mark far out, and the centre too.", "The shares of the highest filled and the lowest empty state are means over any states that are degenerate with them. Those within 0.3 eV can differ, since a flatter band nearby can outweigh that state.", "The rest of the states lies in shells that aren't named, such as most elements' outer s, or in no orbital, as between the atoms.", "These states are calculated without spin–orbit coupling, which would split Bi 6p and Se 4p.", "The remaining notes are on the crystal's structure and ground state.", "With spin–orbit coupling a gap in r²SCAN is usually too narrow, so it needn't be nearer the real one than the gap without."], "caution": "The crystal's structure or ground state is in some doubt; see the notes after the results.", "structure": {"cell": {"a": 6.997, "b": 11.549, "c": 14.632, "alpha": 79.22, "beta": 87.87, "gamma": 89.88}, "sites": [["Bi", "2i", 0.1557, 0.0075, 0.365], ["Bi", "2i", 0.1727, 0.4569, 0.8452], ["Bi", "2i", 0.2288, 0.1428, 0.8688], ["Bi", "2i", 0.2423, 0.3713, 0.6267], ["Bi", "2i", 0.3094, 0.2686, 0.0857], ["Bi", "2i", 0.3233, 0.6967, 0.6263], ["Se", "2i", 0.1861, 0.8182, 0.8125], ["Se", "2i", 0.196, 0.3191, 0.3291], ["Se", "2i", 0.259, 0.6621, 0.3993], ["Se", "2i", 0.2629, 0.9465, 0.1146], ["Se", "2i", 0.3185, 0.5771, 0.0795], ["Se", "2i", 0.3374, 0.0902, 0.5831], ["O", "2i", 0.0162, 0.7774, 0.8929], ["O", "2i", 0.0253, 0.3006, 0.4105], ["O", "2i", 0.0871, 0.5857, 0.3651], ["O", "2i", 0.0891, 0.887, 0.0673], ["O", "2i", 0.1007, 0.8711, 0.7082], ["O", "2i", 0.121, 0.3782, 0.2268], ["O", "2i", 0.145, 0.6307, 0.1359], ["O", "2i", 0.1787, 0.9876, 0.2108], ["O", "2i", 0.1769, 0.0206, 0.5299], ["O", "2i", 0.1804, 0.7928, 0.4112], ["O", "2i", 0.194, 0.3088, 0.7719], ["O", "2i", 0.2175, 0.1342, 0.6695], ["O", "2i", 0.23, 0.4634, 0.0362], ["O", "2i", 0.2348, 0.2813, 0.947], ["O", "2i", 0.2495, 0.5234, 0.6905], ["O", "2i", 0.2917, 0.1883, 0.3181], ["O", "2i", 0.3093, 0.701, 0.7914], ["O", "2i", 0.323, 0.5911, 0.5038], ["O", "2i", 0.3308, 0.9101, 0.8462], ["O", "2i", 0.3316, 0.0685, 0.0417], ["O", "2i", 0.379, 0.3924, 0.3588], ["O", "2i", 0.3912, 0.674, 0.988], ["O", "2i", 0.4211, 0.2063, 0.5125], ["O", "2i", 0.4356, 0.8512, 0.1385], ["O", "2i", 0.4436, 0.6715, 0.3259], ["O", "2i", 0.4915, 0.5243, 0.1476], ["O", "2i", 0.4931, 0.0043, 0.3791]], "relaxed_in": "r²SCAN", "starting_structure": "a guess, made by putting other elements into another crystal's structure, and relaxing or resizing it with learned potentials"}, "values": {"filled_shells": {"Bi 6s": {"electrons_per_atom": 1.8, "centre_eV": -7.65, "lower_mark_eV": -10.6, "upper_mark_eV": -0.9}, "Bi 6p": {"electrons_per_atom": 1.2, "centre_eV": -3.57, "lower_mark_eV": -7.2, "upper_mark_eV": -1.0}, "Se 4p": {"electrons_per_atom": 1.4, "centre_eV": -5.55, "lower_mark_eV": -6.5, "upper_mark_eV": -3.5}, "O 2p": {"electrons_per_atom": 4.9, "centre_eV": -2.44, "lower_mark_eV": -6.5, "upper_mark_eV": -0.6}}, "shares_within_0.3_eV_of_the_valence_band_top_percent": {"O 2p": 79, "Bi 6s": 12, "Bi 6p": 6, "the rest": 2}, "shares_within_0.3_eV_of_the_conduction_band_bottom_percent": {"Bi 6p": 42, "O 2p": 25, "Se 4p": 3, "the rest": 29}, "shares_of_the_highest_filled_state_percent": {"O 2p": 75, "Bi 6s": 15, "Bi 6p": 7, "the rest": 2}, "shares_of_the_lowest_empty_state_percent": {"Bi 6p": 44, "O 2p": 23, "Se 4p": 3, "the rest": 29}}, "ground_state": {"method": "r²SCAN", "program": "our DFT code", "energy_above_hull_meV_per_atom": 0, "magnetic_order": "none"}, "notes_on_the_results": {"notes": ["The remaining notes are on the crystal's structure and ground state.", "The ground state's band edges weren't searched for again with spin–orbit coupling, so its gap with that may be too wide.", "Without spin–orbit coupling, a wide gap in r²SCAN of an oxide of Bi is typically within about 10% of the measured edge of absorption."]}, "run_times": {"this_property": ["Our DFT code, r²SCAN single point with density of states (78 atoms, 36 k-points, 160-point k-mesh for the density of states): 11 min on 16 vCPUs (AMD EPYC)."]}}